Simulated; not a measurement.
{"material": "Fd-3m ZnGa₂O₄(111) on Cm ScAl₃N₄(010) [wurtzite (11-20)]", "family": "junctions of semiconductors and insulators", "design": {"substrate": "ScAl3N4", "film": "ZnGa2O4", "fit": 1}, "method": "One abrupt interface between two stoichiometric slabs in vacuum, at 0 K, with the film strained to the substrate. Indices are on the axes of each space group's standard setting. Each crystal was relaxed beforehand in r²SCAN+rVV10 in VASP. The learned potential PET-MAD ranked its faces and endings, and with D3 chose the arrangement, and but for magnetic metals and some other magnets set the film's thinning and inner displacements and each slab's far face, which DFT holds as they are. r²SCAN+rVV10 in our DFT code (PAW, 480 eV, dipole correction) relaxed up to 6 Å on each side of the interface, and the same atoms of each slab alone, for up to three pairs of endings. The values are those of the pair with the highest work of separation less the cost of its two cuts, which is the potential's less what the bare slabs gain in DFT. Band edges are those of the unstrained bulk crystals in HSE06, plus any spin–orbit shift from r²SCAN in VASP, lined up by the atoms' potentials in each slab's middle, and followed to the interface along any field there.", "check_against_measurements": {"summary": "The valence offsets were compared with published measurements on 103 pairs, whatever face was measured, and the conduction offsets on 40, many of them derived from measured gaps. They were 0.91 and 0.93 eV off (root mean square). Half of the valence offsets were within 0.38 eV, but 19 missed by over 1 eV, and the worst by 3.9 eV. Sorted afterwards, those with a face that is said to be made neutral by a partly filled plane, or with a warning of a field, did no better than predicting no change, and those with a gap of over 6 eV were about 1.2 eV off. The work and the dipole are unchecked. About a fifth of the library was added after this comparison: most of its magnets, ordered alloys and semimetals, every crystal of over 24 atoms, and those with Pr, Nd or a noble gas.", "properties": {"valence offset": {"bar": "missed, with a mean error in a change of 0.92 eV, against a bar of 0.35 and 1.76 for predicting no change", "least_change_taken_as_resolved": "0.95 eV"}, "conduction offset": {"bar": "missed, with a mean error in a change of 0.70 eV, against a bar of 0.35 and 1.42 for predicting no change", "least_change_taken_as_resolved": "0.95 eV"}}}, "known_limit": "Our DFT code often warns that a k-mesh, which is shifted off Γ, lacks the crystal's symmetry. For 107 bulk crystals with that warning, the HSE06 gaps were within 0.1 eV of VASP's. Its effect on the slabs is untested.", "warnings": ["ScAl₃N₄ is a small ordered cell, which stands for a crystal whose mixed atoms are usually disordered. Its gap and band edges may differ from a random one's by a few tenths of an eV.", "Nothing tests how far the two crystals would react in time, or whether this interface could be grown. Other faces, endings or oxygen contents can give very different values."], "caution": "Some of these results are doubtful; see the notes after them.", "substrate": {"formula": "ScAl3N4", "space_group": "Cm", "lattice_lengths_A": [11.554, 3.202, 5.592], "face": "(010)", "cells_in_the_ending": 1, "outer_planes_before_relaxing": "ScAl₃N₄, ScAl₃N₄ at 1.6 Å", "on_the_relaxed_bare_face": "each element's outermost atom lies at a depth of 0.0 Å for Sc, 0.1 Å for N and 0.4 Å for Al", "hse06_gap_eV": 5.04, "r2scan_rvv10_gap_without_spin_orbit_coupling_eV": 4.23, "spin_orbit_coupling_included": false, "bare_ionisation_energy_eV": 6.02, "bare_electron_affinity_eV": 0.98}, "film": {"formula": "ZnGa2O4", "space_group": "Fd-3m", "lattice_lengths_A": [8.322, 8.322, 8.322], "face": "(111)", "cells_in_the_ending": 2, "outer_planes_before_relaxing": "Ga, Zn₂ at 0.6 Å, O₈ at 1.3 Å, Ga₆ at 2.4 Å", "on_the_relaxed_bare_face": "each element's outermost atom lies at a depth of 0.0 Å for O, 0.8 Å for Ga and 1.1 Å for Zn", "note": "The lattice lengths are the unstrained crystal's, and the bare levels the strained film's.", "hse06_gap_eV": 4.42, "r2scan_rvv10_gap_without_spin_orbit_coupling_eV": 3.2, "spin_orbit_coupling_included": true, "bare_ionisation_energy_eV": 7.53, "bare_electron_affinity_eV": 3.11}, "fit": "2 cells of ZnGa₂O₄(111) on 1 of ScAl₃N₄(010), with [1-10] along [001], in 56.5 Å² and 208 atoms; the film is strained by −0.8% and −5.0% in the plane and +2.0% along its normal", "values": {"valence_offset_eV": -1.27, "conduction_offset_eV": -1.89, "work_of_separation_J_per_m2": 2.36, "shortest_distance_across_A": 1.82, "interface_dipole_eV": 0.23, "alignment": "staggered (type II), with the lower conduction edge in ZnGa₂O₄ and the higher valence edge in ScAl₃N₄"}, "standard_errors": {"valence_offset_eV": 0.13, "conduction_offset_eV": 0.13, "interface_dipole_eV": 0.13}, "definitions": {"valence_offset_eV": "The film's valence edge less the substrate's.", "conduction_offset_eV": "The film's conduction edge less the substrate's.", "work_of_separation_J_per_m2": "The energy to part the interface into two relaxed slabs, with the film still strained.", "shortest_distance_across_A": "The shortest distance between an atom of the substrate and one of the film.", "interface_dipole_eV": "How far joining raises the film's levels against the substrate's, from where a common vacuum level puts them.", "standard_errors": "Rough allowances for tied endings, a field in a slab, charge in r²SCAN's bands or a semimetal's gap on the k-mesh. They aren't statistical, and leave out the method's own error."}, "search": ["the learned potential PET-MAD, with D3's dispersion, relaxed 32 placings, and has a work of separation of 2.39 J/m² for this one", "ScAl₃N₄ ends, before relaxing and in one cell of its face, in ScAl₃N₄, ScAl₃N₄ at 1.6 Å", "ZnGa₂O₄(111) is made neutral by a partly filled outer plane, and ends, before relaxing and in 2 cells of its face, in Ga, Zn₂ at 0.6 Å, O₈ at 1.3 Å, Ga₆ at 2.4 Å", "ScAl₃N₄'s indices are on its ordered cell's axes, and its (010) is the (11-20) face of its parent wurtzite"], "other_endings": [], "bonding": "shortest distance across 1.82 Å (Ga–N, the film's atom first); contacts within 1.17 times their covalent radii and 0.7 Å of both atoms' shortest: Ga–N 1.8 per nm² at 1.82 Å, O–Al 1.8 per nm² at 1.82 Å, Zn–N 1.8 per nm² at 2.01 Å, O–Sc 5.3 per nm² at 2.29–2.71 Å", "structure": {"cell_A": [[5.592, 0.0, 0.0], [0.0, 10.111, 0.0], [0.0, 0.0, 51.84]], "symbols": "Sc Al Al Al N N N N Sc Al Al Al N N N N Sc Al Al Al N N N N Sc Al Al Al N N N N Sc Al Al Al N N N N Sc Al Al Al N N N N Sc Al Al Al N N N N Sc Al Al Al N N N N Sc Al Al Al N N N N Sc Al Al Al N N N N Sc Al Al Al N N N N Sc Al Al Al N N N N Ga Zn Zn O O O O O O O O Ga Ga Ga Ga Ga Ga O O O O O O O O Zn Zn Ga Ga Zn Zn O O O O O O O O Ga Ga Ga Ga Ga Ga O O O O O O O O Zn Zn Ga Ga Zn Zn O O O O O O O O Ga Ga Ga Ga Ga Ga O O O O O O O O Zn Zn Ga Ga Zn Zn O O O O O O O O Ga Ga Ga Ga Ga Ga O O O O O O O O Zn Zn Ga", "substrate_atoms": 96, "positions_from_the_learned_potential_A": [[2.72, 4.99, 6.63], [4.48, 2.71, 7.21], [3.01, 0.13, 7.08], [4.41, 7.66, 7.11], [4.64, 4.47, 6.91], [2.86, 1.93, 6.99], [4.55, 9.41, 6.71], [2.78, 6.93, 6.99], [0.03, 10.06, 8.3], [1.87, 7.6, 8.45], [5.57, 5.1, 8.4], [1.83, 2.55, 8.45], [2.0, 9.51, 8.44], [0.0, 7.06, 8.46], [1.73, 4.41, 8.32], [0.01, 2.03, 8.5], [2.77, 5.04, 9.98], [4.69, 2.62, 10.09], [2.84, 0.04, 10.05], [4.64, 7.6, 10.07], [4.78, 4.52, 10.05], [2.82, 2.01, 10.05], [4.58, 9.48, 9.98], [2.78, 7.12, 10.07], [0.0, 10.11, 11.63], [1.91, 7.68, 11.63], [0.04, 5.11, 11.63], [1.86, 2.54, 11.63], [2.0, 9.58, 11.63], [0.04, 7.07, 11.63], [1.76, 4.41, 11.63], [0.0, 2.08, 11.63], [2.8, 5.05, 13.24], [4.7, 2.63, 13.24], [2.83, 0.05, 13.24], [4.66, 7.6, 13.24], [4.79, 4.53, 13.24], [2.84, 2.01, 13.24], [4.55, 9.47, 13.24], [2.8, 7.13, 13.24], [0.0, 10.11, 14.84], [1.91, 7.68, 14.84], [0.04, 5.11, 14.84], [1.86, 2.54, 14.84], [2.0, 9.58, 14.84], [0.04, 7.07, 14.84], [1.76, 4.41, 14.84], [0.0, 2.08, 14.84], [2.8, 5.05, 16.44], [4.7, 2.63, 16.44], [2.83, 0.05, 16.44], [4.66, 7.6, 16.44], [4.79, 4.53, 16.44], [2.84, 2.01, 16.44], [4.55, 9.47, 16.44], [2.8, 7.13, 16.44], [0.0, 10.11, 18.04], [1.91, 7.68, 18.04], [0.04, 5.11, 18.04], [1.86, 2.54, 18.04], [2.0, 9.58, 18.04], [0.04, 7.07, 18.04], [1.76, 4.41, 18.04], [0.0, 2.08, 18.04], [2.79, 5.05, 19.64], [4.68, 2.6, 19.61], [2.85, 0.04, 19.64], [4.67, 7.63, 19.64], [4.77, 4.51, 19.61], [2.82, 2.01, 19.6], [4.6, 9.5, 19.71], [2.82, 7.13, 19.61], [5.59, 10.07, 21.44], [1.92, 7.67, 21.17], [5.58, 5.11, 21.2], [1.79, 2.53, 21.13], [2.0, 9.56, 21.22], [0.04, 7.07, 21.22], [1.71, 4.41, 21.26], [5.54, 2.04, 21.18], [2.7, 5.06, 22.88], [4.55, 2.55, 22.74], [2.82, 0.01, 22.86], [4.69, 7.61, 22.87], [4.65, 4.45, 22.72], [2.73, 1.96, 22.7], [4.54, 9.44, 23.12], [2.85, 7.12, 22.78], [5.47, 0.06, 25.04], [1.76, 7.89, 24.07], [5.49, 4.98, 24.27], [1.47, 2.41, 23.97], [1.76, 9.67, 24.3], [0.26, 6.85, 24.19], [1.59, 4.18, 24.43], [5.38, 1.91, 24.24], [5.5, 2.96, 45.21], [5.5, 6.36, 44.53], [2.7, 1.13, 44.4], [1.41, 7.22, 44.06], [5.5, 4.5, 44.24], [4.0, 7.22, 44.07], [4.19, 2.22, 44.19], [2.71, 9.51, 44.1], [1.22, 2.23, 44.19], [5.5, 9.78, 43.95], [2.71, 4.62, 43.94], [1.34, 3.87, 42.89], [5.5, 1.21, 42.89], [4.06, 3.87, 42.89], [4.11, 8.82, 43.06], [2.7, 6.36, 43.03], [1.3, 8.82, 43.06], [5.5, 2.96, 41.98], [2.7, 8.0, 41.91], [4.02, 5.42, 41.74], [5.5, 8.23, 41.74], [1.39, 5.42, 41.74], [1.21, 0.41, 41.75], [2.7, 3.12, 41.71], [4.19, 0.41, 41.75], [5.5, 6.45, 41.04], [2.7, 1.31, 41.0], [5.5, 9.74, 40.51], [2.7, 4.74, 40.48], [5.5, 3.0, 39.95], [2.7, 8.08, 39.99], [1.41, 3.97, 39.2], [5.5, 1.21, 39.22], [3.99, 3.97, 39.2], [4.21, 9.03, 39.2], [2.7, 6.26, 39.22], [1.2, 9.03, 39.2], [5.5, 6.44, 39.09], [2.7, 1.38, 39.09], [1.3, 0.52, 38.03], [5.5, 8.1, 38.03], [4.1, 0.52, 38.03], [4.1, 5.58, 38.03], [2.7, 3.05, 38.03], [1.3, 5.57, 38.03], [5.5, 9.77, 36.98], [2.7, 4.71, 36.98], [3.99, 2.12, 36.87], [5.5, 4.89, 36.84], [1.41, 2.12, 36.87], [1.2, 7.18, 36.87], [2.71, 9.94, 36.84], [4.21, 7.18, 36.87], [5.5, 3.08, 36.14], [2.7, 8.14, 36.14], [5.5, 6.42, 35.58], [2.7, 1.36, 35.58], [5.5, 9.76, 35.02], [2.7, 4.7, 35.02], [1.41, 0.6, 34.3], [5.5, 7.95, 34.32], [3.99, 0.6, 34.3], [4.21, 5.66, 34.3], [2.7, 2.89, 34.32], [1.2, 5.66, 34.3], [5.5, 3.07, 34.18], [2.7, 8.12, 34.18], [1.3, 7.26, 33.13], [5.5, 4.73, 33.13], [4.1, 7.26, 33.13], [4.1, 2.21, 33.13], [2.7, 9.79, 33.13], [1.3, 2.2, 33.13], [5.5, 6.4, 32.08], [2.7, 1.34, 32.08], [3.99, 8.86, 31.96], [5.5, 1.52, 31.94], [1.41, 8.86, 31.97], [1.2, 3.8, 31.96], [2.71, 6.57, 31.94], [4.21, 3.81, 31.97], [5.49, 9.82, 31.18], [2.7, 4.78, 31.27], [5.51, 3.02, 30.72], [2.68, 8.16, 30.68], [5.42, 6.44, 30.17], [2.65, 1.29, 30.16], [1.31, 7.43, 29.47], [5.47, 4.63, 29.47], [3.94, 7.36, 29.38], [4.19, 2.24, 29.47], [2.68, 9.66, 29.35], [1.21, 2.34, 29.42], [5.47, 9.86, 29.22], [2.73, 4.84, 29.21], [1.24, 3.94, 28.28], [5.49, 1.4, 28.15], [4.09, 3.77, 28.4], [4.08, 8.98, 28.1], [2.52, 6.58, 28.34], [1.28, 9.03, 28.09], [5.45, 3.15, 27.29], [2.68, 8.05, 27.16], [4.3, 5.2, 25.64], [5.48, 8.3, 27.04], [1.48, 5.59, 27.07], [1.14, 0.54, 27.0], [2.72, 3.25, 27.12], [4.24, 0.47, 26.94], [5.53, 6.71, 26.17], [2.71, 1.39, 26.63], [2.6, 4.64, 25.88]], "relaxed_positions_A": [[2.72, 4.99, 6.63], [4.48, 2.71, 7.21], [3.01, 0.13, 7.08], [4.41, 7.66, 7.11], [4.64, 4.47, 6.91], [2.86, 1.93, 6.99], [4.55, 9.41, 6.71], [2.78, 6.93, 6.99], [0.03, 10.06, 8.3], [1.87, 7.6, 8.45], [5.57, 5.1, 8.4], [1.83, 2.55, 8.45], [2.0, 9.51, 8.44], [0.0, 7.06, 8.46], [1.73, 4.41, 8.32], [0.01, 2.03, 8.5], [2.77, 5.04, 9.98], [4.69, 2.62, 10.09], [2.84, 0.04, 10.05], [4.64, 7.6, 10.07], [4.78, 4.52, 10.05], [2.82, 2.01, 10.05], [4.58, 9.48, 9.98], [2.78, 7.12, 10.07], [0.0, 10.11, 11.63], [1.91, 7.68, 11.63], [0.04, 5.11, 11.63], [1.86, 2.54, 11.63], [2.0, 9.58, 11.63], [0.04, 7.07, 11.63], [1.76, 4.41, 11.63], [0.0, 2.08, 11.63], [2.8, 5.05, 13.24], [4.7, 2.63, 13.24], [2.83, 0.05, 13.24], [4.66, 7.6, 13.24], [4.79, 4.53, 13.24], [2.84, 2.01, 13.24], [4.55, 9.47, 13.24], [2.8, 7.13, 13.24], [0.0, 10.11, 14.84], [1.91, 7.68, 14.84], [0.04, 5.11, 14.84], [1.86, 2.54, 14.84], [2.0, 9.58, 14.84], [0.04, 7.07, 14.84], [1.76, 4.41, 14.84], [0.0, 2.08, 14.84], [2.8, 5.05, 16.44], [4.7, 2.63, 16.44], [2.83, 0.05, 16.44], [4.66, 7.6, 16.44], [4.79, 4.53, 16.44], [2.84, 2.01, 16.44], [4.55, 9.47, 16.44], [2.8, 7.13, 16.44], [0.0, 10.11, 18.04], [1.91, 7.68, 18.04], [0.04, 5.11, 18.04], [1.86, 2.54, 18.04], [2.0, 9.58, 18.04], [0.04, 7.07, 18.04], [1.76, 4.41, 18.04], [0.0, 2.08, 18.04], [2.79, 5.04, 19.65], [4.68, 2.6, 19.61], [2.85, 0.04, 19.65], [4.67, 7.63, 19.64], [4.77, 4.52, 19.61], [2.82, 2.01, 19.61], [4.6, 9.5, 19.71], [2.82, 7.12, 19.61], [5.59, 10.06, 21.45], [1.92, 7.67, 21.18], [5.58, 5.11, 21.2], [1.79, 2.53, 21.13], [2.01, 9.56, 21.22], [0.04, 7.08, 21.23], [1.71, 4.41, 21.27], [5.55, 2.03, 21.18], [2.7, 5.06, 22.9], [4.55, 2.54, 22.74], [2.82, 0.02, 22.87], [4.69, 7.6, 22.88], [4.65, 4.45, 22.72], [2.74, 1.95, 22.71], [4.54, 9.43, 23.13], [2.85, 7.12, 22.79], [5.46, 0.05, 25.06], [1.77, 7.88, 24.1], [5.48, 4.99, 24.28], [1.48, 2.4, 23.98], [1.77, 9.66, 24.31], [0.27, 6.84, 24.21], [1.57, 4.17, 24.44], [5.39, 1.89, 24.23], [5.49, 2.96, 45.22], [5.5, 6.37, 44.53], [2.7, 1.13, 44.41], [1.4, 7.22, 44.07], [5.5, 4.5, 44.25], [4.0, 7.22, 44.07], [4.18, 2.23, 44.2], [2.7, 9.51, 44.11], [1.22, 2.23, 44.19], [5.5, 9.78, 43.96], [2.7, 4.63, 43.94], [1.34, 3.87, 42.89], [5.49, 1.21, 42.89], [4.06, 3.87, 42.89], [4.1, 8.82, 43.06], [2.7, 6.36, 43.04], [1.3, 8.83, 43.06], [5.5, 2.97, 41.98], [2.7, 8.01, 41.91], [4.01, 5.43, 41.75], [5.49, 8.23, 41.74], [1.38, 5.43, 41.75], [1.21, 0.41, 41.75], [2.7, 3.13, 41.72], [4.19, 0.41, 41.75], [5.49, 6.46, 41.05], [2.7, 1.32, 41.0], [5.49, 9.74, 40.52], [2.7, 4.74, 40.48], [5.5, 3.01, 39.95], [2.7, 8.09, 40.0], [1.41, 3.98, 39.2], [5.49, 1.21, 39.23], [3.99, 3.98, 39.2], [4.21, 9.04, 39.2], [2.7, 6.27, 39.23], [1.19, 9.03, 39.2], [5.49, 6.44, 39.09], [2.7, 1.39, 39.09], [1.3, 0.53, 38.04], [5.49, 8.11, 38.04], [4.09, 0.52, 38.04], [4.09, 5.58, 38.04], [2.7, 3.05, 38.04], [1.3, 5.58, 38.04], [5.49, 9.77, 36.98], [2.7, 4.72, 36.98], [3.99, 2.12, 36.87], [5.5, 4.89, 36.85], [1.41, 2.13, 36.87], [1.19, 7.18, 36.87], [2.7, 9.95, 36.85], [4.2, 7.18, 36.87], [5.49, 3.08, 36.15], [2.7, 8.14, 36.15], [5.49, 6.42, 35.59], [2.7, 1.37, 35.59], [5.5, 9.76, 35.03], [2.7, 4.71, 35.03], [1.41, 0.61, 34.3], [5.49, 7.95, 34.33], [3.99, 0.61, 34.3], [4.21, 5.66, 34.3], [2.7, 2.9, 34.33], [1.19, 5.66, 34.3], [5.49, 3.07, 34.19], [2.7, 8.13, 34.19], [1.3, 7.27, 33.14], [5.49, 4.74, 33.14], [4.09, 7.26, 33.14], [4.09, 2.21, 33.14], [2.7, 9.79, 33.14], [1.3, 2.21, 33.14], [5.49, 6.4, 32.08], [2.7, 1.35, 32.08], [3.99, 8.86, 31.97], [5.5, 1.52, 31.95], [1.41, 8.87, 31.97], [1.19, 3.81, 31.97], [2.7, 6.58, 31.95], [4.2, 3.81, 31.97], [5.49, 9.82, 31.18], [2.7, 4.78, 31.27], [5.51, 3.03, 30.72], [2.68, 8.16, 30.68], [5.41, 6.45, 30.17], [2.65, 1.29, 30.16], [1.31, 7.43, 29.47], [5.46, 4.64, 29.47], [3.94, 7.36, 29.38], [4.19, 2.25, 29.48], [2.68, 9.65, 29.36], [1.2, 2.34, 29.42], [5.47, 9.86, 29.22], [2.73, 4.84, 29.22], [1.23, 3.94, 28.29], [5.49, 1.4, 28.15], [4.08, 3.77, 28.4], [4.07, 8.98, 28.1], [2.52, 6.57, 28.34], [1.27, 9.03, 28.1], [5.45, 3.14, 27.29], [2.67, 8.05, 27.16], [4.28, 5.22, 25.63], [5.47, 8.31, 27.04], [1.46, 5.59, 27.08], [1.15, 0.53, 27.01], [2.71, 3.25, 27.13], [4.23, 0.48, 26.95], [5.51, 6.7, 26.19], [2.7, 1.39, 26.59], [2.57, 4.64, 25.89]], "largest_force_eV_per_A": 0.045}, "notes_on_the_results": {"warnings": ["The slab of ZnGa₂O₄ carries a field, by which its levels are put 0.85 eV lower at the interface than in its middle. The values are less sure for that.", "Alone, the slab of ZnGa₂O₄ has states deep in its gap, as a face that isn't fully reconstructed does. Its bare levels, the dipole and the work may therefore be far from a real surface's, and so may the line-up where the crystals hardly bond.", "The joined cell has next to no gap in r²SCAN, so the offsets depend on how the states there are filled.", "The joined cell has rearranged, moving an atom of O in ZnGa₂O₄ by 1.5 Å, and another search could end elsewhere.", "Alone, the slab of ZnGa₂O₄ has rearranged, moving an atom of O by 1.9 Å, much as in the joined cell. Its bare levels are that slab's, and the work is measured against it."]}, "run_times": ["structure search with the learned potential PET-MAD and D3 (208 atoms): 482 s on 16 vCPUs (Intel Xeon).", "r²SCAN+rVV10 potentials and edges of a bulk crystal in our DFT code, 2 runs (8 to 14 atoms): 4 s each on 16 vCPUs (AMD EPYC).", "HSE06 band edges of a bulk crystal in our DFT code, 2 runs (8 to 14 atoms): 8 to 18 s each on 16 vCPUs (AMD EPYC, Intel Xeon).", "r²SCAN+rVV10 relaxation of a slab in our DFT code, 3 runs (96 to 208 atoms): 75 to 432 s each on 16 vCPUs (Intel Xeon).", "r²SCAN+rVV10 single point of a slab in our DFT code, 3 runs (96 to 208 atoms): 20 to 218 s each on 16 vCPUs (AMD EPYC)."]}